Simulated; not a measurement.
{"series": "Diffusion of Bi along the Σ11 (113)[1-10] symmetric tilt boundary of metals", "what_changes": "the host", "about": "These values are gathered from the members' own records, and the series may have further members that aren't given here. A pair of members is compared in the methods that have both. The methods disagree on it if two put it in opposite orders, each by more than any stated margin, and it's otherwise too close to tell if one is within that margin. Signs are counted likewise. A percentage is null where the mean size is within the margin. Agreement between methods doesn't show that they're right.", "quantities": [{"quantity": "activation energy in the easiest direction, in eV", "methods_and_checks": ["r²SCAN forms and saddles in the DFT code, from a learned potential's search, with the other methods as single points on those structures, scaled to their own lattices. They're at 0 K, with one defect in a small periodic cell. Each activation energy counts from the lowest state in its own cell, so a boundary that binds the mover can have a higher one than the crystal and still carry more. H, B, C, N and O were made to travel only as interstitials. This sort missed its lab check, of activation energies in metals. Differences between guests in one metal were off by 0.41 eV, or 148% of their measured size. Differences between metals' self-diffusion were off by 0.50 eV, or 54% of their measured size. Most guests' measurements are of the triple product, which includes segregation, and were compared with the route's top over the guest in the perfect crystal. The median of three of our higher-energy boundaries stood for a polycrystal. Each was taken in its easiest direction, though a real polycrystal needs the harder ones too."], "members": [{"member": "Cu (fcc)", "note": "For Bi in place of Cu, with one Cu vacancy, at the boundary: in this narrow cell it can travel through its periodic image, by a closed row of displaced atoms or by leaving a part of itself behind, which is no lone defect's route. Such forms, and the hops whose proposed paths do so, were set aside. ", "r²SCAN": 1.26, "PBEsol": 1.35, "RPBE": 1.09}, {"member": "Rh (fcc)", "r²SCAN": 2.3, "PBEsol": 2.53, "RPBE": 2.12}, {"member": "Ir (fcc)", "r²SCAN": 2.66, "PBEsol": 2.79, "RPBE": 2.57}], "agreement": {"margin": 0.05, "all methods": {"on_each_member's_sign": {"agree": 3, "disagree": 0}, "on_each_pair's_order": {"agree": 3, "disagree": 0}}, "PBEsol against r²SCAN": {"on_each_member's_sign": {"agree": 3, "disagree": 0}, "on_each_pair's_order": {"agree": 3, "disagree": 0}, "mean_difference": 0.15, "mean_absolute_difference_as_percent_of_the_mean_size": 7.2, "mean_absolute_difference_in_changes_between_members_as_percent_of_their_mean_size": 10.0}, "RPBE against r²SCAN": {"on_each_member's_sign": {"agree": 3, "disagree": 0}, "on_each_pair's_order": {"agree": 3, "disagree": 0}, "mean_difference": -0.147, "mean_absolute_difference_as_percent_of_the_mean_size": 7.1, "mean_absolute_difference_in_changes_between_members_as_percent_of_their_mean_size": 6.4}}}, {"quantity": "segregation energy of the lowest state, in eV (negative where it's bound)", "methods_and_checks": ["r²SCAN forms and saddles in the DFT code, from a learned potential's search, with the other methods as single points on those structures, scaled to their own lattices. They're at 0 K, with one defect in a small periodic cell. Each activation energy counts from the lowest state in its own cell, so a boundary that binds the mover can have a higher one than the crystal and still carry more. H, B, C, N and O were made to travel only as interstitials. This sort missed its lab check, of activation energies in metals. Differences between guests in one metal were off by 0.41 eV, or 148% of their measured size. Differences between metals' self-diffusion were off by 0.50 eV, or 54% of their measured size. Most guests' measurements are of the triple product, which includes segregation, and were compared with the route's top over the guest in the perfect crystal. The median of three of our higher-energy boundaries stood for a polycrystal. Each was taken in its easiest direction, though a real polycrystal needs the harder ones too."], "members": [{"member": "Cu (fcc)", "note": "For Bi in place of Cu, with one Cu vacancy, at the boundary: in this narrow cell it can travel through its periodic image, by a closed row of displaced atoms or by leaving a part of itself behind, which is no lone defect's route. Such forms, and the hops whose proposed paths do so, were set aside. ", "r²SCAN": -0.59, "PBEsol": -0.6, "RPBE": -0.5}, {"member": "Rh (fcc)", "r²SCAN": -0.51, "PBEsol": -0.54, "RPBE": -0.48}, {"member": "Ir (fcc)", "r²SCAN": -0.97, "PBEsol": -0.87, "RPBE": -1.0}], "agreement": {"margin": 0.05, "all methods": {"on_each_member's_sign": {"agree": 3, "disagree": 0}, "on_each_pair's_order": {"agree": 2, "disagree": 0, "too_close_to_tell": 1}}, "PBEsol against r²SCAN": {"on_each_member's_sign": {"agree": 3, "disagree": 0}, "on_each_pair's_order": {"agree": 3, "disagree": 0}, "mean_difference": 0.02, "mean_absolute_difference_as_percent_of_the_mean_size": 6.8, "mean_absolute_difference_in_changes_between_members_as_percent_of_their_mean_size": 28.3}, "RPBE against r²SCAN": {"on_each_member's_sign": {"agree": 3, "disagree": 0}, "on_each_pair's_order": {"agree": 2, "disagree": 0, "too_close_to_tell": 1}, "mean_difference": 0.03, "mean_absolute_difference_as_percent_of_the_mean_size": 7.2, "mean_absolute_difference_in_changes_between_members_as_percent_of_their_mean_size": 26.1}}}, {"quantity": "activation energy in the easiest direction less the perfect crystal's, in eV", "methods_and_checks": ["r²SCAN forms and saddles in the DFT code, from a learned potential's search, with the other methods as single points on those structures, scaled to their own lattices. They're at 0 K, with one defect in a small periodic cell. Each activation energy counts from the lowest state in its own cell, so a boundary that binds the mover can have a higher one than the crystal and still carry more. H, B, C, N and O were made to travel only as interstitials. This sort missed its lab check, of activation energies in metals. Differences between guests in one metal were off by 0.41 eV, or 148% of their measured size. Differences between metals' self-diffusion were off by 0.50 eV, or 54% of their measured size. Most guests' measurements are of the triple product, which includes segregation, and were compared with the route's top over the guest in the perfect crystal. The median of three of our higher-energy boundaries stood for a polycrystal. Each was taken in its easiest direction, though a real polycrystal needs the harder ones too."], "members": [{"member": "Cu (fcc)", "note": "For Bi in place of Cu, with one Cu vacancy, at the boundary: in this narrow cell it can travel through its periodic image, by a closed row of displaced atoms or by leaving a part of itself behind, which is no lone defect's route. Such forms, and the hops whose proposed paths do so, were set aside. ", "r²SCAN": -0.2, "PBEsol": -0.21, "RPBE": -0.17}, {"member": "Rh (fcc)", "r²SCAN": -0.88, "PBEsol": -0.98, "RPBE": -0.81}, {"member": "Ir (fcc)", "r²SCAN": -0.83, "PBEsol": -1.04, "RPBE": -0.69}], "agreement": {"margin": 0.05, "all methods": {"on_each_member's_sign": {"agree": 3, "disagree": 0}, "on_each_pair's_order": {"agree": 2, "disagree": 1}}, "PBEsol against r²SCAN": {"on_each_member's_sign": {"agree": 3, "disagree": 0}, "on_each_pair's_order": {"agree": 2, "disagree": 0, "too_close_to_tell": 1}, "mean_difference": -0.107, "mean_absolute_difference_as_percent_of_the_mean_size": 16.8, "mean_absolute_difference_in_changes_between_members_as_percent_of_their_mean_size": 29.4}, "RPBE against r²SCAN": {"on_each_member's_sign": {"agree": 3, "disagree": 0}, "on_each_pair's_order": {"agree": 2, "disagree": 0, "too_close_to_tell": 1}, "mean_difference": 0.08, "mean_absolute_difference_as_percent_of_the_mean_size": 12.6, "mean_absolute_difference_in_changes_between_members_as_percent_of_their_mean_size": 16.2}}}, {"quantity": "activation energy of that mover's dilute flux in the easiest direction less the perfect crystal's, in eV (with the segregation energy counted)", "methods_and_checks": ["r²SCAN forms and saddles in the DFT code, from a learned potential's search, with the other methods as single points on those structures, scaled to their own lattices. They're at 0 K, with one defect in a small periodic cell. Each activation energy counts from the lowest state in its own cell, so a boundary that binds the mover can have a higher one than the crystal and still carry more. H, B, C, N and O were made to travel only as interstitials. This sort missed its lab check, of activation energies in metals. Differences between guests in one metal were off by 0.41 eV, or 148% of their measured size. Differences between metals' self-diffusion were off by 0.50 eV, or 54% of their measured size. Most guests' measurements are of the triple product, which includes segregation, and were compared with the route's top over the guest in the perfect crystal. The median of three of our higher-energy boundaries stood for a polycrystal. Each was taken in its easiest direction, though a real polycrystal needs the harder ones too."], "members": [{"member": "Cu (fcc)", "note": "For Bi in place of Cu, with one Cu vacancy, at the boundary: in this narrow cell it can travel through its periodic image, by a closed row of displaced atoms or by leaving a part of itself behind, which is no lone defect's route. Such forms, and the hops whose proposed paths do so, were set aside. ", "r²SCAN": -0.79, "PBEsol": -0.81, "RPBE": -0.67}, {"member": "Rh (fcc)", "r²SCAN": -1.39, "PBEsol": -1.52, "RPBE": -1.3}, {"member": "Ir (fcc)", "r²SCAN": -1.8, "PBEsol": -1.91, "RPBE": -1.69}], "agreement": {"margin": 0.05, "all methods": {"on_each_member's_sign": {"agree": 3, "disagree": 0}, "on_each_pair's_order": {"agree": 3, "disagree": 0}}, "PBEsol against r²SCAN": {"on_each_member's_sign": {"agree": 3, "disagree": 0}, "on_each_pair's_order": {"agree": 3, "disagree": 0}, "mean_difference": -0.0867, "mean_absolute_difference_as_percent_of_the_mean_size": 6.5, "mean_absolute_difference_in_changes_between_members_as_percent_of_their_mean_size": 10.9}, "RPBE against r²SCAN": {"on_each_member's_sign": {"agree": 3, "disagree": 0}, "on_each_pair's_order": {"agree": 3, "disagree": 0}, "mean_difference": 0.107, "mean_absolute_difference_as_percent_of_the_mean_size": 8.0, "mean_absolute_difference_in_changes_between_members_as_percent_of_their_mean_size": 3.0}}}]}